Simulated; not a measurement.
{"material": "amorphous Si₇₁Ta₂₉ oxynitride with 23% N", "family": "silicate, aluminate and oxynitride glasses", "design": {"Al": 0, "Mg": 0, "Sr": 0, "La": 0, "Y": 0, "Sc": 0, "Ta": 29, "Ti": 0, "nitrogen": 23}, "nominal_atomic_percent": {"Si": 24.28, "Ta": 9.92, "O": 50.66, "N": 15.13}, "method": "One small cell of this glass, which a learned potential quenched from the melt. r²SCAN in the DFT code relaxed the atoms without spin, in a cell whose volume the potential had set, and HSE06 was run on the result. A gap lies between a cell's highest filled and lowest empty levels at Γ, so tail and defect states count. The formation energy is from the elements' crystals and O₂ and N₂ molecules, with no correction. The quench is many orders of magnitude faster than any real melt's, and the glass has no hydrogen or pores, so a deposited film may be denser or lighter. This composition may crystallise, unmix or lose nitrogen when it is really melted.", "check_against_measurements": "None of these values has been checked against measurements.", "atoms_in_the_cell": {"N": 12, "O": 40, "Si": 19, "Ta": 8}, "shows_crystalline_order": false, "formation_energy_ev_per_atom": -2.406, "r2scan_gap_ev": 2.491, "hse06_gap_ev": 3.37, "relaxation": {"converged": true, "steps": 9, "energy_change_ev": -0.302, "largest_force_left_ev_per_angstrom": 0.042}, "structure_from_the_learned_potential": {"cubic_cell_side_angstrom": 10.458, "positions_angstrom": {"N": [[3.577, 3.245, 4.406], [7.882, 9.187, 1.15], [4.316, 10.339, 7.767], [9.123, 1.932, 5.077], [0.675, 5.721, 7.345], [5.101, 2.522, 8.33], [6.627, 0.811, 3.685], [2.975, 5.888, 5.748], [2.622, 7.828, 8.615], [9.678, 0.399, 2.58], [5.084, 8.159, 0.016], [4.112, 5.861, 2.889]], "O": [[10.083, 5.407, 1.569], [2.839, 6.389, 0.498], [6.994, 0.45, 8.575], [5.049, 0.549, 10.249], [6.633, 6.525, 1.947], [7.092, 3.176, 3.584], [8.025, 6.791, 6.677], [5.243, 2.333, 1.705], [3.253, 2.795, 10.301], [2.745, 4.131, 8.174], [5.443, 4.589, 6.493], [5.081, 6.999, 7.816], [9.037, 4.292, 6.235], [7.95, 9.039, 3.922], [3.497, 0.686, 5.217], [5.926, 6.166, 4.552], [2.507, 0.067, 10.405], [10.436, 10.138, 5.149], [9.317, 0.765, 10.084], [1.263, 10.195, 7.56], [3.086, 8.728, 6.017], [10.307, 2.707, 1.22], [7.196, 4.226, 8.101], [7.764, 1.93, 1.318], [8.847, 2.062, 7.82], [1.586, 6.661, 2.779], [1.225, 1.754, 4.205], [7.4, 6.778, 9.375], [5.476, 8.49, 3.2], [6.668, 2.248, 6.146], [5.672, 9.59, 5.516], [9.89, 8.014, 2.486], [9.205, 9.927, 7.644], [9.974, 6.068, 4.236], [3.097, 1.056, 2.652], [0.609, 3.032, 7.184], [0.591, 4.27, 9.712], [0.264, 8.0, 6.408], [1.946, 4.309, 1.675], [4.775, 4.974, 9.531]], "Si": [[4.174, 9.955, 6.063], [7.42, 2.021, 4.724], [6.13, 3.314, 7.231], [10.262, 0.976, 4.156], [5.524, 6.811, 3.129], [8.606, 0.672, 8.607], [0.5, 4.164, 0.896], [6.408, 9.582, 4.046], [10.446, 6.534, 2.727], [3.982, 3.607, 9.085], [9.566, 2.778, 6.559], [8.847, 9.271, 2.527], [0.003, 9.62, 6.661], [6.623, 2.045, 2.45], [5.432, 0.846, 8.689], [2.872, 1.765, 4.152], [2.691, 5.763, 1.992], [1.124, 4.277, 8.149], [9.301, 1.409, 1.16]], "Ta": [[2.676, 9.759, 8.715], [2.131, 7.184, 6.745], [9.692, 6.053, 6.097], [3.767, 1.357, 0.923], [6.688, 6.047, 7.773], [6.875, 7.758, 0.519], [4.083, 6.866, 9.599], [4.27, 4.926, 4.783]]}}, "structure_relaxed_by_dft": {"cubic_cell_side_angstrom": 10.458, "positions_angstrom": {"N": [[3.542, 3.29, 4.437], [7.807, 9.173, 1.182], [4.322, 10.417, 7.75], [9.155, 1.892, 5.086], [0.639, 5.722, 7.379], [5.12, 2.55, 8.305], [6.655, 0.784, 3.69], [2.947, 5.98, 5.8], [2.57, 7.853, 8.65], [9.65, 0.359, 2.577], [5.027, 8.182, 0.014], [4.072, 5.84, 2.965]], "O": [[10.031, 5.355, 1.59], [2.994, 6.187, 0.476], [6.993, 0.472, 8.568], [5.099, 0.613, 10.268], [6.585, 6.502, 1.971], [7.163, 3.141, 3.562], [8.012, 6.709, 6.766], [5.247, 2.314, 1.767], [3.405, 2.98, 10.354], [2.762, 4.189, 8.21], [5.427, 4.614, 6.53], [5.146, 7.063, 7.83], [9.094, 4.252, 6.199], [7.943, 8.991, 3.949], [3.528, 0.689, 5.136], [5.919, 6.167, 4.578], [2.543, 0.225, 10.234], [10.449, 10.103, 5.124], [9.318, 0.707, 10.068], [1.168, 10.207, 7.555], [3.037, 8.833, 6.172], [10.291, 2.655, 1.205], [7.252, 4.182, 8.072], [7.755, 1.891, 1.279], [8.903, 2.028, 7.815], [1.573, 6.669, 2.669], [1.213, 1.74, 4.194], [7.427, 6.745, 9.489], [5.47, 8.485, 3.184], [6.699, 2.273, 6.113], [5.655, 9.565, 5.511], [9.827, 7.965, 2.445], [9.138, 9.888, 7.605], [10.008, 6.088, 4.249], [3.049, 1.149, 2.583], [0.649, 3.02, 7.195], [0.603, 4.239, 9.733], [0.196, 7.976, 6.373], [1.894, 4.263, 1.728], [4.935, 5.056, 9.365]], "Si": [[4.184, 9.999, 6.05], [7.457, 1.989, 4.708], [6.162, 3.33, 7.201], [10.267, 0.94, 4.135], [5.491, 6.798, 3.168], [8.605, 0.646, 8.592], [0.468, 4.129, 0.917], [6.402, 9.554, 4.044], [10.432, 6.504, 2.712], [4.069, 3.704, 9.044], [9.619, 2.743, 6.557], [8.807, 9.234, 2.534], [10.402, 9.587, 6.637], [6.656, 2.019, 2.455], [5.441, 0.892, 8.706], [2.862, 1.79, 4.117], [2.696, 5.7, 1.996], [1.13, 4.273, 8.168], [9.285, 1.362, 1.143]], "Ta": [[2.665, 9.796, 8.611], [2.073, 7.218, 6.772], [9.653, 6.028, 6.107], [3.781, 1.458, 0.883], [6.677, 6.018, 7.925], [6.805, 7.746, 0.58], [4.064, 6.91, 9.551], [4.257, 4.958, 4.846]]}}, "run_times": ["a learned potential's quench at 7 K/ps in LAMMPS, 4 melts to a run, 4 runs (398 to 400 atoms): 4,674 to 5,111 s each on 4 vCPUs (AMD EPYC).", "a learned potential's quench of 6 small cells in LAMMPS (79 atoms): 281 s on 4 vCPUs (AMD EPYC).", "r²SCAN relaxation, 6 runs (79 to 82 atoms): 48 to 89 s each on 16 vCPUs (Intel Xeon).", "r²SCAN single point, 6 runs (79 to 82 atoms): 6 to 19 s each on 16 vCPUs (Intel Xeon).", "HSE06 single point, 6 runs (79 to 82 atoms): 18 to 42 s each on 16 vCPUs (Intel Xeon)."]}